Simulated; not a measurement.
{"subject": "Diffusion of O as an interstitial, or on a site beside an interstitial N atom, along the Σ17 (410)[001] symmetric tilt boundary of TiN (rock salt)", "series": ["Interstitials diffusing along the Σ17 (410)[001] symmetric tilt boundary of TiN (rock salt), in which the moving element changes", "Diffusion of O as an interstitial, or on a site beside an interstitial N atom, along grain boundaries of TiN (rock salt), in which the boundary changes"], "method": "Plane-wave PAW r²SCAN, at a cutoff of 540 eV, with no spin–orbit coupling, zero-point energy, tunnelling or entropy. The periodic cell has 184 sites and one defect, 8.5 Å from its images. Its size is fixed, as are the atoms at its second boundary, 13.1 Å away. The perfect crystal's cell has 128 sites, and meshes that are about as dense. A learned potential proposed the defect's forms and the hops between them, some of several atoms at once, within about 4.5 Å of the boundary. An optimiser of ours then relaxed on r²SCAN's forces the forms that might be lowest, and the forms and saddles of the lowest routes, aiming at 0.03 eV/Å, on 5 k-points and with a Gaussian smearing of 0.25 eV. Those runs had no spin. It passed by those of the host's hops that the potential, corrected by the case's DFT results, put about 0.3 eV or more under their route's top. Hops in which atoms pass from site to site in a ring round the cell were left out. Each relaxed hop was traced from end to end, in steps that move no atom by more than about 1 Å, so a short one may have no points but its ends and its top. No frequencies were calculated. Each energy is a single point on 29 k-points, with a search for lower electronic states, extrapolated from a smearing of 0.15 eV. There the program solves a few k-points and interpolates to the rest, and the search's trials take a coarser mesh. The other methods are such single points on r²SCAN's deciding structures, on 29 k-points, scaled to their own volume of TiN: PBEsol (510 eV, lengths × 0.9931) and RPBE (510 eV, lengths × 1.01). Lengths, charges and moments are r²SCAN's. A route is a chain of hops that carries O on without end, at least partly along the named direction, and its migration barrier is its highest point over that defect's lowest form. A guest and its vacancy or extra atom travel together, within about half the cell's width, so routes on which they part are left out. Of the host's atoms only N was sent from site to site, so forms and routes with antisites weren't sought, though any that turned up count. They could raise or lower the barrier. Each migration barrier counts from the lowest state in its own cell, so where the boundary binds the mover it can have a higher one than the crystal and still carry more.", "known_errors": "In random cases without a gap, a second search, twice as hard and on another potential, changed the easiest direction's value by 0.03 eV on average (2% of the mean value), and by over 0.1 eV in 4 of 32, and the other direction's by 0.02 eV on average (1% of the mean value), and by over 0.1 eV in 3 of 32. In tests, mostly of metals' grain boundaries, a new search in a cell of about twice the area changed the easiest direction's value by 0.15 eV on average (8% of the mean value), and by over 0.1 eV in 7 of 12, and the other direction's by 0.13 eV on average (6% of the mean value), and by over 0.1 eV in 3 of 11. One ordered boundary or interface at 0 K isn't a real one, which is more disordered and has many routes.", "lab_check": "Too few measurements could be compared to pass or fail our migration barriers in conducting compounds. The mean error of r²SCAN was 1.56 eV for 3 loosely measured activation energies of guests in films of TiN (205% of their size, with all of ours too high). Such measurements disagree widely, and a film may have open gaps between its grains.", "clean_boundary": {"method": "r²SCAN", "crystal": "rock salt", "sigma": 17, "disorientation_deg": 28.07, "energy_J_m2": 2.145, "excess_volume_A": 1.28, "work_of_separation_J_m2": 1.64, "roomiest_hole_radius_A": 2.78, "roomiest_hole_radius_in_the_bulk_A": 1.83, "repeat_in_coincidence_cells": 1, "found_by": "A search of 663 trials on interatomic potentials, ranked by the learned PET-MAD, varied the grains' slide, the boundary's number of atoms and its repeat, at the crystal's composition. r²SCAN relaxed the lowest candidates, and this is the lowest of those that ended soundly, or the simplest that ties with it."}, "in_the_perfect_crystal": [{"defect": "O as an interstitial, or on a site beside an interstitial N atom", "searched": {"PET-MAD": {"starts": 62, "forms": 8, "paths": 339}, "r²SCAN": {"forms": 6, "paths": 11, "further_tops_looked_at": 10}}, "forms": [{"form": "A", "O": {"neighbours_A": {"Ti": [1.89, 1.89, 1.89, 1.89], "N": [2.14, 2.14, 2.14, 2.14]}, "next_atom_beyond_those_A": 3.5, "Voronoi_volume_A3": 6.9, "from_the_nearest_N_site_A": 1.83, "Bader_charge_e": -1.13}, "over_the_lowest_form_eV": {"r²SCAN": 0.0}}, {"form": "B", "O": {"neighbours_A": {"Ti": [1.98, 1.98, 1.98], "N": [2.18]}, "next_atom_beyond_those_A": 2.53, "Voronoi_volume_A3": 9.9, "from_the_nearest_N_site_A": 0.5, "Bader_charge_e": -1.33}, "N_atom_farthest_off_a_site": {"neighbours_A": {"Ti": [1.87, 1.87, 1.87, 1.91], "N": [2.18, 2.18, 2.18], "O": [2.18]}, "next_atom_beyond_those_A": 3.41, "Voronoi_volume_A3": 7.1, "from_the_nearest_N_site_A": 1.68}, "O_to_that_A": 2.18, "host_atoms_well_off_their_sites": 1, "over_the_lowest_form_eV": {"r²SCAN": 0.58}}], "main_hops": [{"hop": 1, "between_forms": ["A", "B"], "atoms_that_move_A": [["N", 1.37], ["O", 1.33]], "O_at_the_top": {"neighbours_A": {"Ti": [1.89, 1.89, 1.89, 2.34], "N": [2.2, 2.33, 2.33, 2.33]}, "next_atom_beyond_those_A": 3.02, "Voronoi_volume_A3": 8.7, "Bader_charge_e": -1.22}, "top_over_its_two_ends_eV": {"r²SCAN": [1.3, 0.73]}, "top_over_the_lowest_form_eV": {"r²SCAN": 1.3}}, {"hop": 2, "between_forms": ["B", "one that isn't listed"], "atoms_that_move_A": [["N", 1.59]], "N_at_the_top": {"neighbours_A": {"Ti": [1.87, 1.87, 1.87, 2.33], "O": [2.2], "N": [2.38, 2.38, 2.38]}, "next_atom_beyond_those_A": 3.0, "Voronoi_volume_A3": 8.7, "Bader_charge_e": -1.39}, "top_over_the_lowest_form_eV": {"r²SCAN": 1.3}}], "lowest_route_in_any_direction": {"hops_in_a_repeat": 4, "repeat_A": 3.0, "highest_hop": 2, "migration_barrier_eV": {"r²SCAN": 1.3, "RPBE": 1.1}}}], "at_the_boundary": [{"defect": "O as an interstitial, or on a site beside an interstitial N atom", "searched": {"PET-MAD": {"starts": 196, "forms": 136, "paths": 518}, "r²SCAN": {"forms": 13, "paths": 11, "further_tops_looked_at": 10}}, "forms": [{"form": "A", "O": {"height_A": 0.59, "neighbours_A": {"Ti": [1.79, 1.92]}, "next_atom_beyond_those_A": 2.7, "Voronoi_volume_A3": 18.9, "from_the_nearest_N_site_A": 2.58, "Bader_charge_e": -1.13}, "over_the_lowest_form_eV": {"r²SCAN": 0.0}}, {"form": "B", "O": {"height_A": 0.17, "neighbours_A": {"Ti": [1.78, 2.11]}, "next_atom_beyond_those_A": 2.49, "Voronoi_volume_A3": 18.7, "from_the_nearest_N_site_A": 2.24, "Bader_charge_e": -1.17}, "host_atoms_well_off_their_sites": 1, "over_the_lowest_form_eV": {"r²SCAN": 0.87}}, {"form": "C", "O": {"height_A": 0.96, "neighbours_A": {"Ti": [2.0, 2.12, 2.15, 2.2, 2.22]}, "next_atom_beyond_those_A": 2.83, "Voronoi_volume_A3": 12.3, "from_the_nearest_N_site_A": 0.01, "Bader_charge_e": -1.4}, "N_atom_farthest_off_a_site": {"height_A": 0.54, "neighbours_A": {"Ti": [1.8, 1.81]}, "next_atom_beyond_those_A": 2.76, "Voronoi_volume_A3": 18.9, "from_the_nearest_N_site_A": 2.59}, "O_to_that_A": 2.99, "host_atoms_well_off_their_sites": 1, "over_the_lowest_form_eV": {"r²SCAN": 1.53}}, {"form": "D", "O": {"height_A": 1.97, "neighbours_A": {"Ti": [1.89, 1.89, 1.97, 2.08], "N": [2.15, 2.34, 2.35, 2.43]}, "next_atom_beyond_those_A": 3.05, "Voronoi_volume_A3": 8.6, "from_the_nearest_N_site_A": 1.62, "Bader_charge_e": -1.21}, "over_the_lowest_form_eV": {"r²SCAN": 4.15}}], "main_hops": [{"hop": 1, "between_forms": ["B", "A"], "atoms_that_move_A": [["O", 1.19], ["Ti", 0.89]], "O_at_the_top": {"height_A": 0.1, "neighbours_A": {"Ti": [1.77]}, "next_atom_beyond_those_A": 2.19, "Voronoi_volume_A3": 19.1, "Bader_charge_e": -1.16}, "top_over_its_two_ends_eV": {"r²SCAN": [0.21, 1.07]}, "top_over_the_lowest_form_eV": {"r²SCAN": 1.07}}, {"hop": 2, "between_forms": ["B", "A"], "atoms_that_move_A": [["O", 2.51], ["Ti", 0.94]], "O_at_the_top": {"height_A": 0.06, "neighbours_A": {"Ti": [1.74]}, "next_atom_beyond_those_A": 2.33, "Voronoi_volume_A3": 19.4, "Bader_charge_e": -1.14}, "top_over_its_two_ends_eV": {"r²SCAN": [0.26, 1.13]}, "top_over_the_lowest_form_eV": {"r²SCAN": 1.13}}, {"hop": 3, "between_forms": ["D", "C"], "atoms_that_move_A": [["N", 2.52], ["O", 1.81], ["N", 0.88]], "O_at_the_top": {"height_A": 1.67, "neighbours_A": {"Ti": [1.87, 1.9, 1.99]}, "next_atom_beyond_those_A": 2.25, "Voronoi_volume_A3": 9.3, "Bader_charge_e": -1.24}, "top_over_its_two_ends_eV": {"r²SCAN": [0.22, 2.84]}, "top_over_the_lowest_form_eV": {"r²SCAN": 4.37}}], "lowest_route_along_[001]": {"hops_in_a_repeat": 4, "repeat_A": {"[001]": 4.23, "[1-40]": 0.0}, "highest_hop": 2, "migration_barrier_eV": {"r²SCAN": 1.13, "PBEsol": 1.09, "RPBE": 1.07}}, "lowest_route_along_[1-40]": {"hops_in_a_repeat": 10, "repeat_A": {"[001]": 2.12, "[1-40]": 8.72}, "highest_hop": 3, "migration_barrier_eV": {"r²SCAN": 4.37, "PBEsol": 4.23, "RPBE": 4.16}}}], "result": {"in the perfect crystal": {"migration_barrier_eV": {"r²SCAN": 1.3, "RPBE": 1.1}}, "along [001]": {"migration_barrier_eV": {"r²SCAN": 1.13, "PBEsol": 1.09, "RPBE": 1.07}}, "along [1-40]": {"migration_barrier_eV": {"r²SCAN": 4.37, "PBEsol": 4.23, "RPBE": 4.16}}, "segregation_energy_eV_negative_if_bound": {"r²SCAN": -6.03, "PBEsol": -5.78, "RPBE": -5.63}, "easiest_top_over_the_lowest_state_in_the_perfect_crystal_eV": {"r²SCAN": -4.9, "PBEsol": -4.68, "RPBE": -4.55}, "easiest_direction_less_the_perfect_crystal_eV": {"r²SCAN": -0.17, "RPBE": -0.03}, "with_the_segregation_energy_counted": {"about": "That difference plus the segregation energy is the change in the activation energy of the flux that this defect carries, while it's dilute and in equilibrium with the perfect crystal. A strongly bound one soon fills its sites, and then gains less. Another defect may carry more.", "easiest_direction_less_the_perfect_crystal_eV": {"r²SCAN": -6.2, "RPBE": -5.65}}, "log10_rates": {"about": "The common logarithm of (kT/h) exp(−E/kT), per second, with that migration barrier as E. The prefactor is assumed, and entropies and correlation are left out, so it may be off by a few powers of ten. It's for a defect that is already there.", "at_100_C": {"easiest direction": {"r²SCAN": -2.4, "PBEsol": -1.8, "RPBE": -1.6, "spread": 0.8}, "perfect crystal": {"r²SCAN": -4.7, "RPBE": -2.0}}, "at_400_C": {"easiest direction": {"r²SCAN": 4.7, "PBEsol": 5.0, "RPBE": 5.1, "spread": 0.4}, "perfect crystal": {"r²SCAN": 3.4, "RPBE": 4.9}}}}, "structures": {"of": "O as an interstitial, or on a site beside an interstitial N atom, at the boundary, relaxed in r²SCAN", "cell_A": [[8.4644, 0.0, 0.0], [2.1161, 8.7249, 0.0], [0.0, 0.0, 26.163]], "boundary_at_z_A": 13.08, "symbols": "Ti Ti Ti Ti Ti Ti Ti Ti N N N N N N N N N N N N Ti Ti Ti Ti Ti Ti Ti Ti Ti Ti Ti Ti Ti Ti Ti Ti Ti Ti Ti Ti Ti Ti Ti Ti Ti Ti Ti Ti Ti Ti Ti Ti Ti Ti Ti Ti Ti Ti Ti Ti Ti Ti Ti Ti Ti Ti Ti Ti Ti Ti Ti Ti Ti Ti Ti Ti Ti Ti Ti Ti Ti Ti Ti Ti Ti Ti Ti Ti Ti Ti Ti Ti Ti Ti Ti Ti Ti Ti Ti Ti Ti Ti Ti Ti N N N N N N N N N N N N N N N N N N N N N N N N N N N N N N N N N N N N N N N N N N N N N N N N N N N N N N N N N N N N N N N N N N N N N N N N N N N N N N N N O", "lowest_form_A": [[-1.06, 4.93, 0.98], [1.06, 2.97, 1.51], [3.17, 2.97, 24.66], [1.06, 4.93, 25.18], [3.17, 4.93, 0.98], [5.29, 2.97, 1.51], [7.41, 2.97, 24.66], [5.29, 4.93, 25.18], [1.06, 5.06, 0.97], [3.17, 2.99, 1.31], [1.06, 0.97, 1.86], [3.17, 0.97, 24.3], [1.06, 2.99, 24.85], [-1.06, 5.06, 25.19], [5.29, 5.06, 0.97], [7.41, 2.99, 1.31], [5.29, 0.97, 1.86], [7.41, 0.97, 24.3], [5.29, 2.99, 24.85], [3.17, 5.06, 25.19], [3.18, 1.02, 2.04], [-1.06, 7.78, 2.54], [1.06, 5.71, 2.87], [3.17, 3.6, 3.48], [1.06, 1.54, 4.0], [1.06, 8.18, 4.53], [-1.06, 6.12, 4.97], [1.06, 4.09, 5.47], [3.18, 2.04, 6.0], [1.06, -0.03, 6.5], [1.06, 6.65, 7.09], [-1.05, 4.6, 7.62], [1.06, 2.54, 8.09], [3.13, 0.5, 8.54], [-1.06, 7.15, 9.09], [1.06, 5.1, 9.61], [3.19, 2.98, 10.19], [1.06, 0.95, 10.83], [1.05, 7.67, 11.02], [-1.0, 5.71, 11.58], [1.06, 3.5, 12.15], [3.17, 3.84, 14.07], [1.06, 5.78, 14.59], [-1.06, 7.74, 15.13], [3.17, 0.96, 15.63], [1.06, 3.03, 15.97], [-1.06, 5.15, 16.57], [1.06, 7.22, 17.08], [1.06, 0.56, 17.62], [3.17, 2.61, 18.06], [1.06, 4.65, 18.56], [-1.06, 6.69, 19.08], [3.18, 0.02, 19.63], [1.06, 2.07, 20.17], [3.17, 4.12, 20.7], [1.06, 6.16, 21.19], [-1.06, 8.21, 21.64], [3.18, 1.56, 22.17], [1.06, 3.62, 22.68], [-1.06, 5.73, 23.29], [1.06, 7.8, 23.62], [1.06, 1.03, 24.12], [7.4, 1.02, 2.04], [3.17, 7.78, 2.54], [5.29, 5.71, 2.87], [7.4, 3.6, 3.48], [5.29, 1.54, 3.99], [5.29, 8.18, 4.53], [3.17, 6.13, 4.98], [5.29, 4.08, 5.47], [7.4, 2.04, 6.0], [5.29, -0.02, 6.54], [5.29, 6.65, 7.09], [3.16, 4.59, 7.61], [5.29, 2.56, 8.11], [7.45, 0.5, 8.54], [3.18, 7.16, 9.07], [5.28, 5.09, 9.6], [7.39, 2.98, 10.2], [5.29, 0.89, 10.52], [5.3, 7.66, 11.03], [3.11, 5.7, 11.58], [5.29, 3.79, 12.11], [7.41, 3.84, 14.07], [5.29, 5.78, 14.58], [3.17, 7.75, 15.12], [7.41, 0.97, 15.64], [5.29, 3.04, 15.96], [3.17, 5.15, 16.57], [5.29, 7.21, 17.08], [5.29, 0.56, 17.61], [7.41, 2.61, 18.06], [5.29, 4.65, 18.55], [3.17, 6.7, 19.08], [7.4, 0.02, 19.62], [5.29, 2.07, 20.17], [7.4, 4.12, 20.7], [5.29, 6.16, 21.19], [3.17, 8.21, 21.64], [7.41, 1.56, 22.17], [5.29, 3.62, 22.68], [3.17, 5.73, 23.29], [5.29, 7.8, 23.62], [5.29, 1.03, 24.12], [1.06, 7.72, 2.43], [-1.06, 5.67, 2.93], [1.06, 3.58, 3.43], [3.18, 1.52, 3.96], [-1.06, 8.2, 4.49], [1.06, 6.14, 5.0], [3.17, 4.09, 5.53], [1.06, 2.04, 6.04], [3.17, -0.02, 6.54], [-1.06, 6.64, 7.04], [1.06, 4.58, 7.55], [3.17, 2.54, 8.07], [1.06, 0.48, 8.59], [1.06, 7.17, 9.11], [-1.06, 5.1, 9.65], [1.06, 3.02, 10.12], [3.19, 0.96, 10.61], [-1.06, 7.72, 11.22], [1.06, 5.67, 11.76], [3.18, 3.63, 12.12], [1.06, 3.78, 14.11], [-1.06, 5.77, 14.38], [1.06, 7.8, 14.95], [1.06, 1.03, 15.55], [3.17, 3.08, 16.01], [1.06, 5.18, 16.53], [-1.06, 7.22, 17.05], [3.17, 0.54, 17.58], [1.06, 2.59, 18.1], [-1.06, 4.64, 18.62], [1.06, 6.69, 19.13], [1.06, 0.02, 19.63], [3.17, 2.08, 20.12], [1.06, 4.13, 20.63], [-1.06, 6.18, 21.16], [1.06, 8.22, 21.67], [1.06, 1.54, 22.2], [3.17, 3.6, 22.73], [1.06, 5.68, 23.24], [-1.06, 7.73, 23.73], [5.29, 7.72, 2.43], [3.17, 5.67, 2.93], [5.29, 3.58, 3.44], [7.4, 1.52, 3.96], [3.17, 8.19, 4.47], [5.29, 6.14, 5.0], [7.41, 4.09, 5.53], [5.29, 2.04, 6.04], [7.41, -0.02, 6.54], [3.17, 6.64, 7.03], [5.29, 4.59, 7.55], [7.4, 2.54, 8.07], [5.29, 0.48, 8.59], [5.29, 7.16, 9.11], [3.17, 5.11, 9.65], [5.29, 3.02, 10.17], [7.39, 0.96, 10.61], [3.17, 7.69, 11.18], [5.29, 5.69, 11.76], [7.39, 3.64, 12.12], [5.29, 3.71, 14.06], [3.17, 5.77, 14.38], [5.29, 7.79, 14.95], [5.29, 1.03, 15.52], [7.41, 3.09, 16.01], [5.29, 5.17, 16.52], [3.17, 7.22, 17.05], [7.4, 0.55, 17.58], [5.29, 2.59, 18.09], [3.17, 4.64, 18.62], [5.29, 6.69, 19.13], [5.29, 0.02, 19.62], [7.4, 2.08, 20.12], [5.29, 4.13, 20.63], [3.17, 6.18, 21.16], [5.29, 8.22, 21.67], [5.29, 1.54, 22.2], [7.41, 3.6, 22.73], [5.29, 5.68, 23.24], [3.17, 7.73, 23.73], [1.05, 1.62, 12.49]], "top_of_the_easiest_route_A": [[-1.06, 4.93, 0.98], [1.06, 2.97, 1.51], [3.17, 2.97, 24.66], [1.06, 4.93, 25.18], [3.17, 4.93, 0.98], [5.29, 2.97, 1.51], [7.41, 2.97, 24.66], [5.29, 4.93, 25.18], [1.06, 5.06, 0.97], [3.17, 2.99, 1.31], [1.06, 0.97, 1.86], [3.17, 0.97, 24.3], [1.06, 2.99, 24.85], [-1.06, 5.06, 25.19], [5.29, 5.06, 0.97], [7.41, 2.99, 1.31], [5.29, 0.97, 1.86], [7.41, 0.97, 24.3], [5.29, 2.99, 24.85], [3.17, 5.06, 25.19], [3.18, 1.02, 2.04], [-1.05, 7.79, 2.54], [1.07, 5.72, 2.88], [3.19, 3.6, 3.48], [1.07, 1.54, 3.99], [1.08, 8.19, 4.52], [-1.04, 6.14, 4.97], [1.08, 4.09, 5.46], [3.2, 2.05, 5.99], [1.08, -0.01, 6.54], [1.1, 6.66, 7.06], [-1.03, 4.6, 7.6], [1.1, 2.57, 8.11], [3.21, 0.5, 8.56], [-1.04, 7.16, 9.03], [1.1, 5.1, 9.59], [3.22, 3.0, 10.22], [1.1, 0.92, 10.54], [1.11, 7.68, 11.0], [-1.01, 5.72, 11.54], [1.07, 3.8, 12.1], [3.16, 3.83, 14.07], [1.01, 5.8, 14.58], [-1.26, 7.96, 14.52], [3.11, 0.96, 15.66], [1.01, 3.03, 15.96], [-1.09, 5.19, 16.58], [0.94, 7.2, 17.07], [1.01, 0.55, 17.61], [3.15, 2.61, 18.06], [1.03, 4.64, 18.55], [-1.09, 6.67, 19.14], [3.14, 0.01, 19.62], [1.03, 2.06, 20.16], [3.15, 4.11, 20.7], [1.04, 6.15, 21.19], [-1.07, 8.2, 21.64], [3.16, 1.55, 22.17], [1.05, 3.61, 22.68], [-1.07, 5.73, 23.28], [1.05, 7.8, 23.62], [1.05, 1.03, 24.12], [7.41, 1.02, 2.04], [3.18, 7.79, 2.54], [5.3, 5.72, 2.88], [7.42, 3.6, 3.48], [5.3, 1.54, 3.99], [5.31, 8.19, 4.53], [3.2, 6.14, 4.97], [5.31, 4.09, 5.47], [7.43, 2.04, 6.0], [5.32, -0.0, 6.53], [5.32, 6.66, 7.07], [3.2, 4.62, 7.61], [5.31, 2.57, 8.12], [7.44, 0.52, 8.55], [3.26, 7.17, 9.09], [5.32, 5.13, 9.59], [7.43, 2.98, 10.2], [5.34, 0.9, 10.55], [5.43, 7.75, 11.18], [3.2, 5.76, 11.58], [5.3, 3.81, 12.1], [7.39, 3.84, 14.06], [5.25, 5.76, 14.61], [3.13, 7.72, 15.14], [7.37, 0.94, 15.63], [5.26, 3.04, 15.95], [3.13, 5.14, 16.57], [5.31, 7.19, 17.11], [5.26, 0.5, 17.6], [7.36, 2.6, 18.05], [5.26, 4.64, 18.56], [3.14, 6.68, 19.08], [7.38, 0.01, 19.61], [5.27, 2.06, 20.17], [7.39, 4.11, 20.7], [5.27, 6.15, 21.19], [3.15, 8.2, 21.64], [7.39, 1.55, 22.17], [5.28, 3.61, 22.68], [3.16, 5.72, 23.29], [5.28, 7.8, 23.63], [5.29, 1.02, 24.12], [1.07, 7.72, 2.43], [-1.05, 5.67, 2.92], [1.07, 3.58, 3.43], [3.19, 1.53, 3.96], [-1.04, 8.21, 4.49], [1.08, 6.15, 5.0], [3.2, 4.1, 5.53], [1.08, 2.05, 6.04], [3.2, -0.01, 6.54], [-1.03, 6.65, 7.01], [1.09, 4.6, 7.54], [3.21, 2.55, 8.08], [1.1, 0.5, 8.59], [1.11, 7.18, 9.09], [-1.02, 5.12, 9.62], [1.09, 3.04, 10.16], [3.22, 1.0, 10.62], [-0.95, 7.66, 11.0], [1.09, 5.72, 11.75], [3.19, 3.67, 12.12], [1.04, 3.71, 14.06], [-1.11, 5.79, 14.37], [0.99, 7.79, 14.93], [1.01, 1.02, 15.51], [3.14, 3.08, 16.01], [1.02, 5.17, 16.51], [-1.1, 7.21, 17.08], [3.13, 0.53, 17.6], [1.02, 2.58, 18.09], [-1.09, 4.63, 18.62], [1.02, 6.68, 19.12], [1.03, 0.01, 19.63], [3.15, 2.07, 20.12], [1.03, 4.12, 20.63], [-1.08, 6.16, 21.19], [1.04, 8.22, 21.67], [1.04, 1.54, 22.2], [3.16, 3.59, 22.73], [1.05, 5.68, 23.24], [-1.07, 7.73, 23.74], [5.3, 7.72, 2.43], [3.18, 5.67, 2.92], [5.3, 3.58, 3.43], [7.42, 1.53, 3.96], [3.19, 8.21, 4.49], [5.31, 6.15, 5.0], [7.43, 4.1, 5.52], [5.31, 2.06, 6.04], [7.44, -0.01, 6.53], [3.21, 6.66, 7.04], [5.32, 4.61, 7.55], [7.44, 2.55, 8.07], [5.33, 0.5, 8.57], [5.34, 7.19, 9.14], [3.21, 5.13, 9.65], [5.32, 3.04, 10.16], [7.45, 0.98, 10.66], [3.23, 7.75, 11.22], [5.34, 5.73, 11.77], [7.42, 3.66, 12.12], [5.27, 3.7, 14.06], [3.14, 5.76, 14.39], [5.21, 7.74, 15.08], [5.24, 1.02, 15.56], [7.37, 3.08, 16.0], [5.25, 5.16, 16.53], [3.13, 7.21, 17.05], [7.37, 0.53, 17.58], [5.26, 2.57, 18.09], [3.14, 4.63, 18.62], [5.26, 6.68, 19.14], [5.26, 0.01, 19.63], [7.38, 2.07, 20.12], [5.27, 4.12, 20.64], [3.15, 6.17, 21.16], [5.27, 8.22, 21.67], [5.28, 1.54, 22.2], [7.4, 3.59, 22.73], [5.28, 5.68, 23.24], [3.16, 7.73, 23.73], [-1.88, 8.59, 13.02]]}, "run_times": ["search for forms and paths on the learned potential PET-MAD, 2 runs (129 to 185 atoms): 39 to 7,417 s each on 16 vCPUs (AMD EPYC).", "r²SCAN relaxations of forms, paths and saddles in the DFT code, 22 runs (129 to 185 atoms): 9 to 248 s each on one H100.", "force constants on the learned potential PET-MAD, from which DFT's optimiser starts, 14 runs (129 to 185 atoms): 26 to 342 s each on 8 vCPUs (AMD EPYC, Intel Xeon).", "search for forms and paths on the learned potential PET-MAD, 28 runs (129 to 185 atoms): 2 to 4,631 s each on 8 vCPUs (AMD EPYC, Intel Xeon).", "r²SCAN single point, with a search for lower electronic states, in the DFT code, 12 runs (129 to 185 atoms): 31 to 75 s each on one H100.", "PBEsol stresses of the perfect crystal, for its lattice, in the DFT code (2 atoms): 5 s on 16 vCPUs (AMD EPYC).", "PBEsol single point, with a search for lower electronic states, in the DFT code, 8 runs (129 to 185 atoms): 20 to 33 s each on one H100.", "RPBE stresses of the perfect crystal, for its lattice, in the DFT code (2 atoms): 5 s on 16 vCPUs (AMD EPYC).", "RPBE single point, with a search for lower electronic states, in the DFT code, 8 runs (129 to 185 atoms): 21 to 37 s each on one H100.", "r²SCAN relaxations of forms, paths and saddles in the DFT code, 22 runs (129 atoms): 219 to 8,029 s each on 8 vCPUs (AMD EPYC 9755, Intel Xeon).", "r²SCAN single point, with a search for lower electronic states, in the DFT code (128 atoms): 276 s on 16 vCPUs (AMD EPYC).", "PBEsol single point, with a search for lower electronic states, in the DFT code (128 atoms): 163 s on 16 vCPUs (AMD EPYC).", "RPBE single point, with a search for lower electronic states, in the DFT code (128 atoms): 169 s on 16 vCPUs (AMD EPYC)."]}